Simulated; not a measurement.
{"film": "amorphous Ga–Zn oxide (Ga:Zn = 1:2)", "defect": "an oxygen vacancy", "series": "Oxygen vacancies in amorphous Ga–Zn oxide (Ga:Zn = 1:2), from site to site", "method": "Plane-wave PAW DFT in our DFT code, at the one k-point (¼, ¼, ¼) and at the film's own fixed lattice. r²SCAN found the structures, with the middle of a smooth cutoff at 330 eV in the searches and then at 540 eV. HSE06, DD-PBE0 and HISS are single points at those structures, at 510 eV. DD-PBE0 has 1/ε∞ = 0.302 of exact exchange, by the film's calculated ε∞, and HISS is a double range-separated hybrid. An even number of electrons was relaxed without spin, and then tested for a lower magnetic state in r²SCAN, but in the hybrids only at saddles with a narrow gap. \"HSE06, relaxed\" is no single point, but has each structure converged again in HSE06. At each charge DFT relaxed starting structures about the site, and for a full shell that stayed there a learned potential proposed more. The lowest form at the site was taken, which needn't be the lowest in the cell. Where hops were searched, it then settled, step by step, into any lower minimum that it reaches with its electrons kept, either over less than 0.2 eV or, if that minimum is no hop away, by a way no higher than its lowest hop. Values are for the settled form unless they say otherwise. A vacancy lies at that O site of the perfect film which is left over when all O are matched to those by the least movement, so it can move while trapped electrons stay on some of the same metals. An ionised one often settles at another site, and its main level then includes that move. Annealing, which wasn't done, would let an ionised one find lower sites and the glass close up further about it, and so raise its levels. A hop moves an O or H by over 1.5 Å to another site, or changes what an H is bonded to. It keeps any trapped electrons at every minimum and saddle on its way, and in r²SCAN has a barrier back of at least 0.15 eV. Its barrier is r²SCAN's highest saddle over the start, with no zero-point energy or correction for images. Where it has several, those within 0.1 eV of that one were tested too, and some lower ones, as where its prefactor is large. Its rate adds the waiting time over any of them that lengthens the wait by a quarter or more in some method. An untested one may still be the slowest. A rate is along that one way, and counts no time in any minimum but the start. A hop's end may fall further. A single hop may be undone, so these aren't the activation energies of diffusion. Climbing-image nudged elastic bands (NEBs) ran towards the likeliest neighbouring minima. A saddle was sought at each hump, and any that converged was relaxed down both sides, until saddles, or NEBs with no hump, joined the two ends, or a few rounds had run. The lowest hops found are given, with each sort of end in turn. Rates are from harmonic transition-state theory with quantum modes and no thermal expansion, times Skodje and Truhlar's tunnelling factor for a parabolic barrier. A prefactor is one saddle's rate divided by exp(−barrier/kT), so it includes the zero-point energy, which the barrier leaves out. Every method's rate has r²SCAN's prefactor, in which any other mode within 15 cm⁻¹ of zero counts as 15. The modes are the whole cell's, at the lower cutoff. Structures and charges are r²SCAN's. In, Ga and Zn count as bonded to O within 2.65, 2.35 and 2.5 Å, and to H within 2.45, 2.2 and 2.25. A bond to O is broken or made if it passes that by 0.15 Å on both sides. Coordinates are in Å from the O, the vacant site, the H or the middle of two H.", "film's_making": "The film is modelled by 7 cubic, periodic and stoichiometric cells of 156 atoms, with no surface and no hydrogen of their own. A learned potential cooled each from a melt, at 30 K/ps from 1,900 to 700 K, at no pressure. Most compositions were cooled more slowly, but those like this one then tend to crystallise. 1 more of this film's cells was dropped for beginning to crystallise. r²SCAN relaxed the cells to zero pressure, though a cube keeps a shear stress of about 1 GPa, and aged them: it put a vacancy (neutral, and +2) or a proton at each O, or a hydride beside each metal atom, relaxed, undid that and relaxed again, and kept any form that was over 0.04 eV lower with no O–O or metal–metal bond. A wider search can still find lower ones. A sputtered or ALD film isn't made so, and its structure may differ.", "known_errors": "At 34 sites r²SCAN's search was repeated with twice the effort and another seed. Of their 50 lowest barriers, 37 stayed within 0.05 eV. The rest moved by a median of 24%, and three several-fold, mostly as the defect began in another form. At the full cutoff and with opposite finite differences, 12 hops' r²SCAN prefactors moved by 0.08 of a decade (root mean square; 20%), but the harmonic approximation itself wasn't tested. Converged again in cells eight times as large, in r²SCAN at the lower cutoff, 61 barriers moved by 0.10 eV (root mean square; 12% of their mean), and most where the defect rearranges the film widely. Nine more had saddles whose filled level lay over r²SCAN's conduction edge or within 0.3 eV of it, and at least four of those ionised. Even with their electrons kept at the defect, the nine fell by 25% on average (17% in HSE06 at those structures), and two by over 75%. At the same structures, 31 r²SCAN barriers differed in VASP by 0.05 eV (root mean square; 6%). Against the RPA at the same structures, 36 barriers of defects with H were on average 12% lower in r²SCAN, and 7 to 8% in HSE06 and DD-PBE0, while HISS's scattered by 12%. For 24 of bare vacancies, the root mean square difference was 5% in HSE06 and DD-PBE0, 10% in r²SCAN and 14% in HISS. ", "lab_check": "We found no measured barrier or rate that is known to be this defect's, so these values are unchecked. Models of films' anneals and transistors' drift that were built on like calculations have missed their tests against measurements.", "cell": {"atoms": "Ga24 Zn48 O84", "side_Å": 12.61, "film's_density_g/cm³": 5.14}, "site": "cell 3, site 113 (GaZn3), an O that was chosen at random, apart from its cell's others", "charges": [{"charge": "+2", "start": {"vacant_O_site_in_the_perfect_film": {"its_metals_(and_how_many_O_each_has)": "Ga at 1.92 Å (4 O), Zn at 1.96 Å (4 O), Zn at 1.99 Å (4 O), Zn at 2.09 Å (4 O)", "Bader_charge_e": -1.29, "electron's_potential_energy_over_the_mean_at_O_eV": -0.62}}, "search": "13 relaxations at neighbouring places, 46 NEBs and 38 saddles", "hops": [{"hop": "the vacancy moves", "saddles_on_the_way": 3, "at_the_highest": "a rearrangement on the way", "film's_change": {"furthest_move": "O by 2.12 Å", "move_over_0.5_Å": "9 O, 9 Zn and 2 Ga", "bonds_broken": "2 Ga–O and 10 Zn–O", "bonds_made": "2 Ga–O and 12 Zn–O"}, "saddle": {"its_unstable_mode_moves_most": "O", "moving_O's_metals": "Zn at 1.90 Å (4 O), Zn at 1.97 Å (4 O), Zn at 2.04 Å (5 O), Zn at 2.44 Å (4 O)", "atoms_within_3.5_Å_of_the_moving_O_xyz": "O 0.00 0.00 0.00; Zn -0.94 -1.64 0.20; Zn 0.81 0.18 -1.78; Zn 0.48 0.13 1.98; Zn -1.87 1.39 0.71; O -0.70 -1.63 2.14; O -1.05 1.23 2.36; O -0.69 -0.13 -2.85; O 1.92 1.62 1.67; Zn -2.30 -0.32 -1.95; O 1.98 1.71 -1.68; Zn 2.85 1.39 -0.02; O -2.78 -1.56 -0.59; Zn 2.58 -2.00 0.16", "imaginary_wavenumber_cm⁻¹": 111}, "end": {"metals_about_the_emptied_site": "Zn4"}, "end_over_the_start_eV": {"r²SCAN": 0.11, "HSE06": 0.08, "DD-PBE0": -0.01, "HISS": -0.07, "HSE06, relaxed": 0.09}, "barrier_eV": {"r²SCAN": 1.06, "HSE06": 1.15, "DD-PBE0": 1.23, "HISS": 1.36, "HSE06, relaxed": 1.16}, "barrier's_range_across_methods": {"eV": 0.31, "percent_of_their_mean": 26}, "zero-point_change_eV": -0.06, "other_saddles_that_slow_it": [{"over_r²SCAN's_highest_eV": {"r²SCAN": -0.09, "HSE06": -0.07, "DD-PBE0": -0.06, "HISS": 0.0}, "imaginary_wavenumber_cm⁻¹": 80, "zero-point_change_eV": -0.07, "prefactor_THz": {"100 °C": 23.0, "250 °C": 17.0, "400 °C": 15.0}}, {"over_r²SCAN's_highest_eV": {"r²SCAN": -0.12, "HSE06": -0.19, "DD-PBE0": -0.28, "HISS": -0.36}, "imaginary_wavenumber_cm⁻¹": 121, "zero-point_change_eV": 0.0, "prefactor_THz": {"100 °C": 1.2, "250 °C": 1.3, "400 °C": 1.3}}], "rates": {"100 °C": {"prefactor_THz": 66.0, "log10_of_the_rate_per_second": {"r²SCAN": -0.9, "HSE06": -1.9, "DD-PBE0": -2.9, "HISS": -5.1, "HSE06, relaxed": -2.0}, "range_in_decades": 4.3}, "250 °C": {"prefactor_THz": 54.0, "log10_of_the_rate_per_second": {"r²SCAN": 2.9, "HSE06": 2.3, "DD-PBE0": 1.7, "HISS": 0.0, "HSE06, relaxed": 2.2}, "range_in_decades": 2.9}, "400 °C": {"prefactor_THz": 50.0, "log10_of_the_rate_per_second": {"r²SCAN": 5.0, "HSE06": 4.5, "DD-PBE0": 4.1, "HISS": 2.9, "HSE06, relaxed": 4.5}, "range_in_decades": 2.1}}, "notes": ["Its rates count the other saddles given too, while the barrier and the prefactor beside them are those of r²SCAN's highest alone. A height over it is from single points at both saddles, as the search left them, with spin tested only at a narrow gap. Relaxed HSE06 takes HSE06's."]}, {"hop": "the vacancy moves", "saddles_on_the_way": 3, "at_the_highest": "a rearrangement on the way", "film's_change": {"furthest_move": "O by 2.45 Å", "move_over_0.5_Å": "9 O, 9 Zn and 2 Ga", "bonds_broken": "2 Ga–O and 7 Zn–O", "bonds_made": "2 Ga–O and 9 Zn–O"}, "saddle": {"its_unstable_mode_moves_most": "Ga", "moving_O's_metals": "Zn at 1.86 Å (4 O), Zn at 1.90 Å (4 O), Zn at 1.91 Å (4 O)", "atoms_within_3.5_Å_of_the_moving_O_xyz": "O 0.00 0.00 0.00; Zn 1.57 -0.58 -0.82; Zn 0.11 1.01 1.60; Zn -0.88 1.07 -1.32; Ga -0.14 -2.06 1.34; O -0.38 -0.70 2.51; O 1.32 -2.42 0.33; O -1.46 -0.23 -2.60; O 2.06 1.18 2.05; O -1.86 -2.55 0.71; O -2.50 2.05 -0.42; O -1.25 2.36 1.94; O 0.03 2.41 -2.27; O 1.71 -1.56 -2.44", "imaginary_wavenumber_cm⁻¹": 97}, "end": {"metals_about_the_emptied_site": "GaZn2"}, "end_over_the_start_eV": {"r²SCAN": 0.81, "HSE06": 0.91, "DD-PBE0": 0.93, "HISS": 1.09, "HSE06, relaxed": 0.92}, "barrier_eV": {"r²SCAN": 1.17, "HSE06": 1.26, "DD-PBE0": 1.26, "HISS": 1.33, "HSE06, relaxed": 1.27}, "barrier's_range_across_methods": {"eV": 0.15, "percent_of_their_mean": 12}, "zero-point_change_eV": 0.01, "rates": {"100 °C": {"prefactor_THz": 0.3, "log10_of_the_rate_per_second": {"r²SCAN": -4.4, "HSE06": -5.5, "DD-PBE0": -5.5, "HISS": -6.4, "HSE06, relaxed": -5.6}, "range_in_decades": 2.1}, "250 °C": {"prefactor_THz": 0.31, "log10_of_the_rate_per_second": {"r²SCAN": 0.2, "HSE06": -0.6, "DD-PBE0": -0.6, "HISS": -1.3, "HSE06, relaxed": -0.7}, "range_in_decades": 1.5}, "400 °C": {"prefactor_THz": 0.32, "log10_of_the_rate_per_second": {"r²SCAN": 2.7, "HSE06": 2.1, "DD-PBE0": 2.1, "HISS": 1.6, "HSE06, relaxed": 2.0}, "range_in_decades": 1.2}}}, {"hop": "the vacancy moves", "saddles_on_the_way": 4, "film's_change": {"furthest_move": "O by 2.57 Å", "move_over_0.5_Å": "11 O, 9 Zn and 2 Ga", "bonds_broken": "2 Ga–O and 9 Zn–O", "bonds_made": "2 Ga–O and 11 Zn–O"}, "saddle": {"its_unstable_mode_moves_most": "O", "moving_O's_metals": "Zn at 1.89 Å (4 O), Zn at 1.89 Å (3 O), Zn at 1.93 Å (3 O)", "atoms_within_3.5_Å_of_the_moving_O_xyz": "O 0.00 0.00 0.00; Zn -0.91 0.44 1.60; Zn 0.76 1.38 -1.05; Zn 0.63 -1.78 -0.41; O -0.12 2.42 1.63; O 0.98 -2.40 1.34; Zn -2.64 -1.41 0.21; O 0.04 -2.16 -2.12; O -0.35 1.67 -2.58; O -2.70 1.40 1.46; O -0.95 -0.41 3.26; Zn 2.99 -0.78 1.57; O 2.12 2.72 -0.54", "imaginary_wavenumber_cm⁻¹": 59}, "end": {"metals_about_the_emptied_site": "Zn3"}, "end_over_the_start_eV": {"r²SCAN": 0.99, "HSE06": 1.07, "DD-PBE0": 1.01, "HISS": 0.99, "HSE06, relaxed": 1.06}, "barrier_eV": {"r²SCAN": 1.27, "HSE06": 1.34, "DD-PBE0": 1.29, "HISS": 1.24, "HSE06, relaxed": 1.35}, "barrier's_range_across_methods": {"eV": 0.11, "percent_of_their_mean": 8}, "zero-point_change_eV": 0.04, "rates": {"100 °C": {"prefactor_THz": 0.32, "log10_of_the_rate_per_second": {"r²SCAN": -5.7, "HSE06": -6.6, "DD-PBE0": -5.9, "HISS": -5.3, "HSE06, relaxed": -6.7}, "range_in_decades": 1.4}, "250 °C": {"prefactor_THz": 0.44, "log10_of_the_rate_per_second": {"r²SCAN": -0.6, "HSE06": -1.3, "DD-PBE0": -0.8, "HISS": -0.3, "HSE06, relaxed": -1.3}, "range_in_decades": 1.0}, "400 °C": {"prefactor_THz": 0.51, "log10_of_the_rate_per_second": {"r²SCAN": 2.2, "HSE06": 1.6, "DD-PBE0": 2.1, "HISS": 2.4, "HSE06, relaxed": 1.6}, "range_in_decades": 0.8}}}]}, {"charge": "0", "start": {"vacant_O_site_in_the_perfect_film": {"its_metals_(and_how_many_O_each_has)": "Ga at 1.92 Å (4 O), Zn at 1.96 Å (4 O), Zn at 1.99 Å (4 O), Zn at 2.09 Å (4 O)", "Bader_charge_e": -1.29, "electron's_potential_energy_over_the_mean_at_O_eV": -0.62}, "trapped_electrons": {"of_the_highest_filled_level": "Zn with 3 O has 14% (and gains 0.43 e), Zn with 3 O has 14% (and gains 0.43 e), Zn with 3 O has 13% (and gains 0.33 e)", "closest_of_those_metals": "Zn–Zn at 2.40 Å, against 2.91 in the perfect film"}}, "search": "14 relaxations at neighbouring places, 21 NEBs and 21 saddles", "ionising": "It can give electrons to the conduction band. In r²SCAN the lowest such way found has its top 1.60 eV over the start. That is only an upper bound, and has no rate, since the band lies well over its true edge at this k-point. That way is lower than any hop that was found at this charge, so in r²SCAN it would probably ionise first.", "hops": [{"hop": "the vacancy moves", "saddles_on_the_way": 2, "at_the_highest": "a rearrangement on the way", "film's_change": {"furthest_move": "O by 2.67 Å", "move_over_0.5_Å": "2 O and 2 Zn", "bonds_broken": "1 Ga–O and 2 Zn–O", "bonds_made": "2 Zn–O"}, "saddle": {"its_unstable_mode_moves_most": "O", "moving_O's_metals": "Zn at 1.88 Å (4 O), Zn at 1.88 Å (3 O), Zn at 1.93 Å (3 O)", "atoms_within_3.5_Å_of_the_moving_O_xyz": "O 0.00 0.00 0.00; Zn 1.63 0.16 0.93; Zn -0.49 -0.58 -1.72; Zn -1.58 0.08 1.10; Ga 2.09 -0.07 -1.86; O -1.28 1.12 -2.60; O 1.49 -0.71 2.64; O -3.08 0.59 0.08; O 3.03 -0.84 -0.44; Zn -0.23 -1.61 2.75; O -1.77 -1.82 -2.19; O -2.11 -1.56 2.10; O 2.66 1.75 1.09; Ga -2.79 1.38 -1.54"}, "end": {"trapped_electrons": {"of_the_highest_filled_level": "Zn with 2 O has 15% (and gains 0.55 e), Ga with 3 O has 10% (and gains 0.52 e), Zn with 3 O has 9% (and gains 0.22 e)", "closest_of_those_metals": "Zn–Ga at 2.47 Å, against 3.20 in the perfect film"}, "metals_about_the_emptied_site": "GaZn2"}, "end_over_the_start_eV": {"r²SCAN": 0.78, "HSE06": 0.75, "DD-PBE0": 0.76, "HISS": 0.81, "HSE06, relaxed": 0.75}, "barrier_eV": {"r²SCAN": 1.97, "HSE06": 2.26, "DD-PBE0": 2.4, "HISS": 2.53, "HSE06, relaxed": 2.25}, "barrier's_range_across_methods": {"eV": 0.56, "percent_of_their_mean": 25}, "notes": ["At the saddle, in r²SCAN, HSE06 and relaxed HSE06, the highest filled level lies over the conduction edge or within 0.3 eV of it, so in a larger cell the band may take its electrons.", "At the saddle, in HSE06, DD-PBE0 and HISS, two electrons are unpaired, though the structure was found without spin.", "It has no rates, as the start or the saddle has another imaginary mode, or the saddle none."]}]}], "note_on_the_runs": "A run of rough relaxations has up to four, with the time of all and the steps of the longest.", "run_times": ["rough r²SCAN relaxations of a search, in our DFT code, 8 runs (155 atoms): 95 to 1,023 s each on 4 vCPUs (AMD EPYC, Intel Xeon).", "rough r²SCAN bands, with their saddles and descents, in our DFT code, 67 runs (155 atoms): 145 to 5,228 s each on 4 vCPUs (AMD EPYC, Intel Xeon).", "r²SCAN saddle search and single point, in our DFT code, 5 runs (155 atoms): 208 to 590 s each on 8 vCPUs (AMD EPYC, Intel Xeon).", "single points in HSE06, DD-PBE0, HISS, with the search for lower states, in our DFT code, 8 runs (155 atoms): 37 to 285 s each on one H100.", "HSE06 saddle search and single point, in our DFT code, 4 runs (155 atoms): 27 to 33 s each on one H100.", "r²SCAN relaxation and single point, in our DFT code, 4 runs (155 atoms): 241 to 310 s each on 8 vCPUs (Intel Xeon).", "HSE06 relaxation and single point, in our DFT code, 4 runs (155 atoms): 21 to 30 s each on one H100.", "the whole cell's rough r²SCAN force constants, by finite differences, in our DFT code, 8 runs (155 atoms): 141 to 192 s each on one H100.", "single points in r²SCAN, HSE06, DD-PBE0, HISS, with the search for lower states, in our DFT code, 3 runs (155 atoms): 40 to 78 s each on one H100."]}